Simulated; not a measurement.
{"material": "P4₂/mnm TaO₂(100) on F-43m CdS(110)", "family": "metals on semiconductors and insulators", "design": {"substrate": "CdS F-43m", "film": "TaO2", "fit": 1}, "method": "One abrupt interface between two stoichiometric slabs in vacuum, at 0 K, with the film strained to the substrate. Indices are on the axes of each space group's standard setting. Each crystal was relaxed beforehand in r²SCAN+rVV10 in VASP. The learned potential PET-MAD ranked its faces and endings, and with D3 chose the arrangement, and but for magnetic metals and some other magnets set the film's thinning and inner displacements and each slab's far face, which DFT holds as they are. r²SCAN+rVV10 in our DFT code (PAW, 480 eV, dipole correction) relaxed up to 6 Å on each side of the interface, and the same atoms of each slab alone, for up to three pairs of endings. The values are those of the pair with the highest work of separation less the cost of its two cuts, which is the potential's less what the bare slabs gain in DFT. Band edges are those of the unstrained bulk crystals in HSE06, plus any spin–orbit shift from r²SCAN in VASP, lined up by the atoms' potentials in each slab's middle, and followed to the interface along any field there.", "check_against_measurements": {"summary": "The barriers were compared with published measurements on 249 pairs, whatever face was measured and with a pair's two barriers related by its measured gap, and were 0.45 eV off for electrons and 0.53 for holes (root mean square), with the largest misses on wide gaps. Their differences between two substrates under one metal beat predicting none, though for electrons only narrowly without the gaps of over 5 eV, but those between two metals on one substrate didn't: they were 0.44 eV off against 0.38, though 70% of those measured at 0.2 eV or more had the right sign. The works were compared with those of 62 pairs, mostly from liquid drops on ceramics or glass and then raised by 28% (the median by which the solid metals' calculated surface energies exceed their liquids' measured surface tensions), and were 0.76 J/m² too high on average, most of all on nitrides, SiC and diamond, and their differences were worse than predicting none (1.04 against 0.54 J/m²). The dipole is unchecked. Where two metals' barriers were calculated to differ by 0.65 eV or more, the measured difference was typically a third of that, so a ranking of metals is the calculation's, and may not hold in real contacts. The 25 electron barriers that were calculated at 0.6 eV or less, with 1.5 eV or more for holes, were 0.5 eV too low on average. About a fifth of the library was added after this comparison: most of its magnets, ordered alloys and semimetals, every crystal of over 24 atoms, and those with Pr, Nd or a noble gas. Eleven electron barriers with those metals, seven of them Cr's, were then 0.77 eV off, or 0.43 without Cr on BN, which was 2.2 eV too low. Three more were stopped unfinished.", "properties": {"electron barrier": {"bar": "missed, with an error in a change of substrate of 0.63 eV, against a bar of 0.40 and 1.31 for predicting no change", "least_change_taken_as_resolved": "0.65 eV"}, "hole barrier": {"bar": "missed, with an error in a change of substrate of 0.80 eV, against a bar of 0.40 and 1.71 for predicting no change", "least_change_taken_as_resolved": "0.8 eV"}}, "failed": {"a barrier's change between two metals on one substrate": "an error of 0.44 eV, against a bar of 0.40 and 0.38 for predicting no change", "work of separation": "an error in a change of 1.04 J/m², against a bar of 0.45 and 0.54 for predicting no change"}}, "known_limit": "Against measurements of liquid metals on crystals with a gap, this method's works of separation did worse than predicting no change. They are those of ideal, clean faces, and can be many times the measured ones, above all on diamond, SiC and nitrides. Our DFT code often warns that a k-mesh, which is shifted off Γ, lacks the crystal's symmetry. For 107 bulk crystals with that warning, the HSE06 gaps were within 0.1 eV of VASP's. Its effect on the slabs is untested.", "warnings": ["Nothing tests how far the two crystals would react in time, or whether this interface could be grown. Other faces, endings or oxygen contents can give very different values."], "caution": "Some of these results are doubtful; see the notes after them.", "substrate": {"formula": "CdS", "space_group": "F-43m", "lattice_lengths_A": [5.862, 5.862, 5.862], "face": "(110)", "cells_in_the_ending": 1, "outer_planes_before_relaxing": "CdS, CdS at 2.1 Å", "on_the_relaxed_bare_face": "each element's outermost atom lies at a depth of 0.0 Å for S and 0.7 Å for Cd", "hse06_gap_eV": 2.11, "r2scan_rvv10_gap_without_spin_orbit_coupling_eV": 1.5, "spin_orbit_coupling_included": true, "bare_ionisation_energy_eV": 6.69, "bare_electron_affinity_eV": 4.58}, "film": {"formula": "TaO2", "space_group": "P4_2/mnm", "lattice_lengths_A": [4.948, 4.948, 2.853], "face": "(100)", "cells_in_the_ending": 1, "outer_planes_before_relaxing": "O, Ta at 1.1 Å, O at 2.1 Å, O at 2.5 Å", "on_the_relaxed_bare_face": "each element's outermost atom lies at a depth of 0.0 Å for O and 1.3 Å for Ta", "note": "The lattice lengths are the unstrained crystal's, and the bare levels the strained film's.", "bare_work_function_eV": 4.51}, "fit": "8 cells of TaO₂(100) on 5 of CdS(110), with [001] along [001], in 121.5 Å² and 230 atoms; the film is strained by +4.7% and +2.7% in the plane and −5.3% along its normal", "values": {"electron_barrier_eV": -0.19, "hole_barrier_eV": 2.3, "work_of_separation_J_per_m2": 0.36, "shortest_distance_across_A": 2.19, "interface_dipole_eV": 0.12}, "standard_errors": {"electron_barrier_eV": 0.2, "hole_barrier_eV": 0.2, "interface_dipole_eV": 0.2}, "definitions": {"electron_barrier_eV": "The substrate's conduction edge less the Fermi level.", "hole_barrier_eV": "The Fermi level less the substrate's valence edge.", "work_of_separation_J_per_m2": "The energy to part the interface into two relaxed slabs, with the film still strained.", "shortest_distance_across_A": "The shortest distance between an atom of the substrate and one of the film.", "interface_dipole_eV": "How far joining raises the film's levels against the substrate's, from where a common vacuum level puts them.", "standard_errors": "Rough allowances for tied endings, a field in a slab, charge in r²SCAN's bands or a semimetal's gap on the k-mesh. They aren't statistical, and leave out the method's own error."}, "search": ["the learned potential PET-MAD, with D3's dispersion, relaxed 32 placings, and has a work of separation of 0.43 J/m² for this one", "CdS ends, before relaxing and in one cell of its face, in CdS, CdS at 2.1 Å", "TaO₂ ends, before relaxing and in one cell of its face, in O, Ta at 1.1 Å, O at 2.1 Å, O at 2.5 Å"], "other_endings": [], "bonding": "shortest distance across 2.19 Å (O–Cd, the film's atom first); contacts within 1.17 times their covalent radii and 0.7 Å of both atoms' shortest: O–Cd 3.3 per nm² at 2.19–2.36 Å, Ta–S 3.3 per nm² at 2.61–2.83 Å", "structure": {"cell_A": [[0.0, 5.862, 0.0], [-20.725, 0.0, 0.0], [0.0, 0.0, 48.0]], "symbols": "Cd S Cd S Cd S Cd S Cd S Cd S Cd S Cd S Cd S Cd S Cd S Cd S Cd S Cd S Cd S Cd S Cd S Cd S Cd S Cd S Cd S Cd S Cd S Cd S Cd S Cd S Cd S Cd S Cd S Cd S Cd S Cd S Cd S Cd S Cd S Cd S Cd S Cd S Cd S Cd S Cd S Cd S Cd S Cd S Cd S Cd S Cd S Cd S Cd S Cd S Cd S Cd S Cd S Cd S Cd S O Ta O O Ta O O Ta O O Ta O O Ta O O Ta O O Ta O O Ta O O Ta O O Ta O O Ta O O Ta O O Ta O O Ta O O Ta O O Ta O O Ta O O Ta O O Ta O O Ta O O Ta O O Ta O O Ta O O Ta O O Ta O O Ta O O Ta O O Ta O O Ta O O Ta O O Ta O O Ta O O Ta O O Ta O O Ta O O Ta O O Ta O O Ta O O Ta O O Ta O", "substrate_atoms": 110, "positions_from_the_learned_potential_A": [[-16.57, 0.44, 7.66], [-14.5, 1.59, 7.01], [-14.5, 2.96, 9.11], [-16.57, 4.42, 9.27], [-16.58, 0.05, 11.34], [-14.5, 1.51, 11.25], [-14.51, 2.93, 13.35], [-16.58, 4.4, 13.35], [-16.58, 0.0, 15.42], [-14.51, 1.47, 15.42], [-14.51, 2.93, 17.5], [-16.58, 4.4, 17.5], [-16.58, 0.0, 19.57], [-14.51, 1.47, 19.57], [-14.51, 2.93, 21.64], [-16.58, 4.4, 21.64], [-16.64, 0.15, 23.51], [-14.51, 1.47, 23.7], [-14.46, 3.03, 25.69], [-16.6, 4.29, 25.44], [-16.22, 0.15, 27.03], [-14.54, 1.67, 27.78], [-12.43, 0.44, 7.66], [-10.36, 1.59, 7.01], [-10.36, 2.96, 9.11], [-12.43, 4.42, 9.27], [-12.43, 0.05, 11.34], [-10.36, 1.51, 11.25], [-10.36, 2.93, 13.35], [-12.44, 4.4, 13.35], [-12.44, 0.0, 15.42], [-10.36, 1.47, 15.42], [-10.36, 2.93, 17.5], [-12.44, 4.4, 17.5], [-12.44, 0.0, 19.57], [-10.36, 1.47, 19.57], [-10.36, 2.93, 21.64], [-12.44, 4.4, 21.64], [-12.38, 0.15, 23.5], [-10.29, 1.53, 23.76], [-10.36, 3.08, 25.76], [-12.44, 4.47, 25.53], [-12.45, 0.41, 27.12], [-10.65, 1.88, 27.93], [-8.28, 0.44, 7.66], [-6.21, 1.59, 7.01], [-6.21, 2.96, 9.11], [-8.28, 4.42, 9.27], [-8.29, 0.05, 11.34], [-6.21, 1.51, 11.25], [-6.22, 2.93, 13.35], [-8.29, 4.4, 13.35], [-8.29, 0.0, 15.42], [-6.22, 1.47, 15.42], [-6.22, 2.93, 17.5], [-8.29, 4.4, 17.5], [-8.29, 0.0, 19.57], [-6.22, 1.47, 19.57], [-6.22, 2.93, 21.64], [-8.29, 4.4, 21.64], [-8.2, 0.07, 23.61], [-6.17, 1.56, 23.84], [-6.27, 2.98, 25.99], [-8.28, 4.5, 25.75], [-8.68, 0.41, 27.39], [-6.38, 1.51, 28.06], [-4.14, 0.44, 7.66], [-2.06, 1.59, 7.01], [-2.07, 2.96, 9.11], [-4.14, 4.42, 9.27], [-4.14, 0.05, 11.34], [-2.07, 1.51, 11.25], [-2.07, 2.93, 13.35], [-4.15, 4.4, 13.35], [-4.15, 0.0, 15.42], [-2.07, 1.47, 15.42], [-2.07, 2.93, 17.5], [-4.15, 4.4, 17.5], [-4.15, 0.0, 19.57], [-2.07, 1.47, 19.57], [-2.07, 2.93, 21.64], [-4.15, 4.4, 21.64], [-4.15, 0.01, 23.69], [-2.1, 1.52, 23.82], [-2.06, 2.93, 25.97], [-4.14, 4.39, 25.85], [-4.22, 0.22, 27.61], [-1.79, 1.38, 27.97], [-20.72, 0.44, 7.66], [-18.65, 1.59, 7.01], [-18.65, 2.96, 9.11], [-20.72, 4.42, 9.27], [-20.72, 0.05, 11.34], [-18.65, 1.51, 11.25], [-18.65, 2.93, 13.35], [0.0, 4.4, 13.35], [0.0, 0.0, 15.42], [-18.65, 1.47, 15.42], [-18.65, 2.93, 17.5], [0.0, 4.4, 17.5], [0.0, 0.0, 19.57], [-18.65, 1.47, 19.57], [-18.65, 2.93, 21.64], [0.0, 4.4, 21.64], [-0.09, 5.85, 23.69], [-18.74, 1.47, 23.73], [-18.72, 2.97, 25.76], [-0.0, 4.43, 25.87], [-20.34, 0.12, 27.75], [-18.21, 1.47, 27.71], [-7.7, 0.4, 40.99], [-8.02, 4.8, 39.76], [-4.04, 0.4, 38.97], [-6.5, 4.79, 38.61], [-5.46, 0.4, 37.48], [-4.35, 4.79, 36.49], [-7.0, 0.4, 36.24], [-8.03, 4.8, 35.15], [-3.9, 0.37, 34.13], [-6.48, 4.8, 33.77], [-5.38, 0.55, 32.82], [-4.42, 4.76, 31.96], [-6.79, 0.42, 31.34], [-8.05, 4.76, 30.84], [-3.74, 0.31, 29.8], [-2.52, 0.4, 40.99], [-2.84, 4.8, 39.76], [-19.59, 0.4, 38.97], [-1.31, 4.79, 38.61], [-0.28, 0.4, 37.48], [-19.89, 4.79, 36.49], [-1.82, 0.4, 36.24], [-2.84, 4.8, 35.15], [-19.46, 0.39, 34.11], [-1.33, 4.81, 33.75], [-0.23, 0.55, 32.79], [-19.97, 4.75, 32.0], [-1.63, 0.44, 31.28], [-2.91, 4.78, 30.83], [-19.42, 0.28, 29.87], [-18.06, 0.4, 40.99], [-18.38, 4.8, 39.76], [-14.41, 0.4, 38.97], [-16.86, 4.79, 38.61], [-15.82, 0.4, 37.48], [-14.71, 4.79, 36.49], [-17.36, 0.4, 36.24], [-18.39, 4.8, 35.15], [-14.28, 0.4, 34.08], [-16.89, 4.79, 33.68], [-15.77, 0.56, 32.74], [-14.83, 4.84, 31.76], [-17.21, 0.49, 31.18], [-18.47, 4.8, 30.85], [-12.91, 0.04, 29.34], [-12.88, 0.4, 40.99], [-13.2, 4.8, 39.76], [-9.22, 0.4, 38.97], [-11.68, 4.79, 38.61], [-10.64, 0.4, 37.48], [-9.53, 4.79, 36.49], [-12.18, 0.4, 36.24], [-13.21, 4.8, 35.15], [-9.02, 0.35, 34.11], [-11.64, 4.79, 33.79], [-10.54, 0.55, 32.84], [-9.63, 4.77, 31.88], [-11.97, 0.51, 31.5], [-13.15, 4.77, 30.85], [-8.69, 0.28, 29.69], [-7.7, 3.33, 40.99], [-8.02, 1.87, 39.76], [-4.04, 3.33, 38.97], [-6.5, 1.86, 38.61], [-5.46, 3.33, 37.48], [-4.35, 1.86, 36.49], [-7.0, 3.33, 36.24], [-8.03, 1.86, 35.15], [-3.89, 3.36, 34.15], [-6.53, 1.83, 33.89], [-5.39, 3.17, 32.86], [-4.21, 1.9, 31.73], [-6.73, 3.27, 31.36], [-7.9, 1.95, 30.32], [-3.23, 3.59, 29.36], [-2.52, 3.33, 40.99], [-2.84, 1.87, 39.76], [-19.59, 3.33, 38.97], [-1.31, 1.86, 38.61], [-0.28, 3.33, 37.48], [-19.89, 1.86, 36.49], [-1.82, 3.33, 36.24], [-2.84, 1.86, 35.15], [-19.47, 3.34, 34.17], [-1.38, 1.82, 33.86], [-0.24, 3.18, 32.85], [-19.8, 1.94, 31.71], [-1.57, 3.29, 31.32], [-2.79, 1.97, 30.32], [-18.82, 3.67, 29.37], [-18.06, 3.33, 40.99], [-18.38, 1.87, 39.76], [-14.41, 3.33, 38.97], [-16.86, 1.86, 38.61], [-15.82, 3.33, 37.48], [-14.71, 1.86, 36.49], [-17.36, 3.33, 36.24], [-18.39, 1.86, 35.15], [-14.24, 3.34, 34.05], [-16.91, 1.89, 33.82], [-15.76, 3.19, 32.72], [-14.59, 1.81, 31.58], [-17.13, 3.25, 31.23], [-18.44, 1.98, 30.26], [-13.69, 3.48, 29.62], [-12.88, 3.33, 40.99], [-13.2, 1.87, 39.76], [-9.22, 3.33, 38.97], [-11.68, 1.86, 38.61], [-10.64, 3.33, 37.48], [-9.53, 1.86, 36.49], [-12.18, 3.33, 36.24], [-13.21, 1.86, 35.15], [-9.04, 3.37, 34.12], [-11.63, 1.85, 33.97], [-10.55, 3.16, 32.85], [-9.37, 1.88, 31.69], [-11.98, 3.2, 31.41], [-13.08, 1.75, 30.3], [-8.27, 3.56, 29.35]], "relaxed_positions_A": [[-16.57, 0.44, 7.66], [-14.5, 1.59, 7.01], [-14.5, 2.96, 9.11], [-16.57, 4.42, 9.27], [-16.58, 0.05, 11.34], [-14.5, 1.51, 11.25], [-14.51, 2.93, 13.35], [-16.58, 4.4, 13.35], [-16.58, 0.0, 15.42], [-14.51, 1.47, 15.42], [-14.51, 2.93, 17.5], [-16.58, 4.4, 17.5], [-16.58, 0.0, 19.57], [-14.51, 1.47, 19.57], [-14.51, 2.93, 21.64], [-16.58, 4.4, 21.64], [-16.66, 0.13, 23.56], [-14.5, 1.44, 23.67], [-14.48, 2.98, 25.65], [-16.59, 4.31, 25.47], [-16.26, 0.07, 27.2], [-14.62, 1.74, 27.82], [-12.43, 0.44, 7.66], [-10.36, 1.59, 7.01], [-10.36, 2.96, 9.11], [-12.43, 4.42, 9.27], [-12.43, 0.05, 11.34], [-10.36, 1.51, 11.25], [-10.36, 2.93, 13.35], [-12.44, 4.4, 13.35], [-12.44, 0.0, 15.42], [-10.36, 1.47, 15.42], [-10.36, 2.93, 17.5], [-12.44, 4.4, 17.5], [-12.44, 0.0, 19.57], [-10.36, 1.47, 19.57], [-10.36, 2.93, 21.64], [-12.44, 4.4, 21.64], [-12.35, 0.12, 23.56], [-10.3, 1.54, 23.77], [-10.4, 3.01, 25.87], [-12.47, 4.44, 25.56], [-12.6, 0.31, 27.24], [-10.77, 1.76, 28.02], [-8.28, 0.44, 7.66], [-6.21, 1.59, 7.01], [-6.21, 2.96, 9.11], [-8.28, 4.42, 9.27], [-8.29, 0.05, 11.34], [-6.21, 1.51, 11.25], [-6.22, 2.93, 13.35], [-8.29, 4.4, 13.35], [-8.29, 0.0, 15.42], [-6.22, 1.47, 15.42], [-6.22, 2.93, 17.5], [-8.29, 4.4, 17.5], [-8.29, 0.0, 19.57], [-6.22, 1.47, 19.57], [-6.22, 2.93, 21.64], [-8.29, 4.4, 21.64], [-8.22, 0.05, 23.66], [-6.2, 1.57, 23.83], [-6.27, 2.99, 26.05], [-8.34, 4.48, 25.77], [-8.65, 0.39, 27.46], [-6.34, 1.49, 28.08], [-4.14, 0.44, 7.66], [-2.06, 1.59, 7.01], [-2.07, 2.96, 9.11], [-4.14, 4.42, 9.27], [-4.14, 0.05, 11.34], [-2.07, 1.51, 11.25], [-2.07, 2.93, 13.35], [-4.15, 4.4, 13.35], [-4.15, 0.0, 15.42], [-2.07, 1.47, 15.42], [-2.07, 2.93, 17.5], [-4.15, 4.4, 17.5], [-4.15, 0.0, 19.57], [-2.07, 1.47, 19.57], [-2.07, 2.93, 21.64], [-4.15, 4.4, 21.64], [-4.16, 0.03, 23.71], [-2.11, 1.55, 23.81], [-2.06, 2.93, 26.03], [-4.15, 4.4, 25.81], [-4.15, 0.18, 27.66], [-1.73, 1.39, 28.01], [-20.72, 0.44, 7.66], [-18.65, 1.59, 7.01], [-18.65, 2.96, 9.11], [-20.72, 4.42, 9.27], [-20.72, 0.05, 11.34], [-18.65, 1.51, 11.25], [-18.65, 2.93, 13.35], [0.0, 4.4, 13.35], [0.0, 0.0, 15.42], [-18.65, 1.47, 15.42], [-18.65, 2.93, 17.5], [0.0, 4.4, 17.5], [0.0, 0.0, 19.57], [-18.65, 1.47, 19.57], [-18.65, 2.93, 21.64], [0.0, 4.4, 21.64], [-0.1, 5.87, 23.71], [-18.74, 1.49, 23.72], [-18.72, 2.97, 25.8], [-0.01, 4.43, 25.83], [-20.32, 0.01, 27.83], [-18.21, 1.46, 27.72], [-7.68, 0.34, 41.01], [-8.0, 4.74, 39.78], [-4.03, 0.34, 38.99], [-6.48, 4.73, 38.63], [-5.44, 0.33, 37.5], [-4.33, 4.73, 36.51], [-6.99, 0.34, 36.26], [-8.01, 4.73, 35.17], [-3.89, 0.26, 34.15], [-6.47, 4.73, 33.83], [-5.38, 0.47, 32.81], [-4.37, 4.67, 31.95], [-6.76, 0.31, 31.33], [-8.07, 4.67, 30.76], [-3.72, 0.31, 29.8], [-2.5, 0.34, 41.01], [-2.82, 4.74, 39.78], [-19.57, 0.34, 38.99], [-1.3, 4.73, 38.63], [-0.26, 0.33, 37.5], [-19.88, 4.73, 36.51], [-1.8, 0.34, 36.26], [-2.83, 4.73, 35.17], [-19.47, 0.28, 34.17], [-1.32, 4.74, 33.8], [-0.22, 0.49, 32.8], [-19.9, 4.68, 32.01], [-1.6, 0.36, 31.29], [-2.92, 4.7, 30.77], [-19.43, 0.29, 29.88], [-18.04, 0.34, 41.01], [-18.37, 4.74, 39.78], [-14.39, 0.34, 38.99], [-16.84, 4.73, 38.63], [-15.81, 0.33, 37.5], [-14.7, 4.73, 36.51], [-17.35, 0.34, 36.26], [-18.37, 4.73, 35.17], [-14.24, 0.36, 34.08], [-16.89, 4.74, 33.75], [-15.8, 0.49, 32.72], [-14.7, 4.75, 31.81], [-17.16, 0.46, 31.14], [-18.48, 4.75, 30.8], [-13.28, 0.03, 29.49], [-12.86, 0.34, 41.01], [-13.19, 4.74, 39.78], [-9.21, 0.34, 38.99], [-11.66, 4.73, 38.63], [-10.63, 0.33, 37.5], [-9.52, 4.73, 36.51], [-12.17, 0.34, 36.26], [-13.19, 4.73, 35.17], [-9.04, 0.24, 34.15], [-11.7, 4.73, 33.75], [-10.51, 0.51, 32.86], [-9.64, 4.7, 31.82], [-11.99, 0.48, 31.46], [-13.02, 4.71, 30.99], [-8.67, 0.29, 29.68], [-7.68, 3.27, 41.01], [-8.0, 1.81, 39.78], [-4.03, 3.27, 38.99], [-6.48, 1.8, 38.63], [-5.44, 3.26, 37.5], [-4.33, 1.8, 36.51], [-6.99, 3.27, 36.26], [-8.01, 1.8, 35.17], [-3.88, 3.33, 34.19], [-6.55, 1.73, 33.89], [-5.36, 3.09, 32.9], [-4.2, 1.86, 31.75], [-6.69, 3.32, 31.42], [-7.82, 1.94, 30.4], [-3.19, 3.57, 29.26], [-2.5, 3.27, 41.01], [-2.82, 1.81, 39.78], [-19.57, 3.27, 38.99], [-1.3, 1.8, 38.63], [-0.26, 3.26, 37.5], [-19.88, 1.8, 36.51], [-1.8, 3.27, 36.26], [-2.83, 1.8, 35.17], [-19.45, 3.32, 34.2], [-1.39, 1.73, 33.87], [-0.22, 3.12, 32.9], [-19.78, 1.89, 31.75], [-1.5, 3.3, 31.34], [-2.72, 1.98, 30.36], [-18.88, 3.68, 29.27], [-18.04, 3.27, 41.01], [-18.37, 1.81, 39.78], [-14.39, 3.27, 38.99], [-16.84, 1.8, 38.63], [-15.81, 3.26, 37.5], [-14.7, 1.8, 36.51], [-17.35, 3.27, 36.26], [-18.37, 1.8, 35.17], [-14.2, 3.25, 34.05], [-16.93, 1.81, 33.82], [-15.77, 3.11, 32.75], [-14.56, 1.77, 31.53], [-17.05, 3.23, 31.17], [-18.41, 2.02, 30.27], [-13.44, 3.54, 29.54], [-12.86, 3.27, 41.01], [-13.19, 1.81, 39.78], [-9.21, 3.27, 38.99], [-11.66, 1.8, 38.63], [-10.63, 3.26, 37.5], [-9.52, 1.8, 36.51], [-12.17, 3.27, 36.26], [-13.19, 1.8, 35.17], [-9.04, 3.35, 34.15], [-11.64, 1.78, 33.97], [-10.52, 3.09, 32.88], [-9.34, 1.83, 31.72], [-11.98, 3.11, 31.43], [-13.15, 1.8, 30.24], [-8.22, 3.49, 29.25]], "largest_force_eV_per_A": 0.057}, "notes_on_the_results": {"warnings": ["The Fermi level has reached r²SCAN's own conduction band, whose carriers hold it back, so the barriers are less sure. The edges are read just behind the relaxed atoms.", "A negative barrier's size isn't reliable, since the edges were corrected after the charge had settled, and the k-mesh misses the band's extremum. It means that there is little or no barrier, and that the other is about the gap."]}, "run_times": ["structure search with the learned potential PET-MAD and D3 (230 atoms): 335 s on 16 vCPUs (Intel Xeon).", "r²SCAN+rVV10 potentials and edges of a bulk crystal in our DFT code (2 atoms): 13 s on 16 vCPUs (Intel Xeon).", "HSE06 band edges of a bulk crystal in our DFT code (2 atoms): 7 s on 16 vCPUs (Intel Xeon).", "r²SCAN+rVV10 relaxation of a slab in our DFT code (230 atoms): 2,219 s on 60 vCPUs (AMD EPYC).", "r²SCAN+rVV10 single point of a slab in our DFT code (230 atoms): 269 s on 60 vCPUs (AMD EPYC).", "r²SCAN+rVV10 relaxation of a slab in our DFT code, 2 runs (110 to 120 atoms): 168 to 410 s each on 16 vCPUs (AMD EPYC, Intel Xeon).", "r²SCAN+rVV10 single point of a slab in our DFT code, 2 runs (110 to 120 atoms): 88 to 178 s each on 16 vCPUs (AMD EPYC, Intel Xeon)."]}